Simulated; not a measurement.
{"material": "amorphous As₄₈Ge₉Se₄₃", "family": "chalcogenide glasses", "design": {"Ge": 9, "As": 48, "Sb": 0, "Si": 0, "Ga": 0, "chalcogens": {"Se": 100}}, "nominal_atomic_percent": {"As": 48, "Ge": 9, "Se": 43.0}, "method": "One small cell of this glass, which a learned potential quenched from the melt. r²SCAN-D3 in the DFT code relaxed the atoms without spin, in a cell whose volume the potential had set, and HSE06 was run on the result. A gap lies between a cell's highest filled and lowest empty levels at Γ. The gap without tail states leaves about four orbitals per hundred atoms out of each band. The formation energy is from the elements' crystals, with no correction. The quench is many orders of magnitude faster than any real melt's, and the glass has no hydrogen or pores, so a deposited film may be denser or lighter. This composition may crystallise or unmix when it is really melted. In tests r²SCAN-D3 lowered the potential's resting cells by 20 to 75 meV/atom, so the potential's structures are approximate.", "check_against_measurements": "None of these values has been checked against measurements.", "atoms_in_the_cell": {"As": 38, "Ge": 7, "Se": 34}, "shows_crystalline_order": false, "formation_energy_ev_per_atom": -0.019, "r2scan_gap_ev": 1.293, "r2scan_gap_without_tail_states_ev": 1.635, "hse06_gap_ev": 1.737, "hse06_gap_without_tail_states_ev": 2.102, "relaxation": {"converged": true, "steps": 35, "energy_change_ev": -2.808, "largest_force_left_ev_per_angstrom": 0.034}, "structure_from_the_learned_potential": {"cubic_cell_side_angstrom": 13.286, "positions_angstrom": {"As": [[2.8, 3.667, 8.915], [10.753, 7.34, 12.521], [8.792, 9.994, 3.653], [9.979, 6.88, 10.228], [6.018, 3.093, 0.808], [3.041, 12.409, 5.506], [2.591, 8.988, 10.82], [6.582, 6.691, 7.181], [3.154, 2.681, 6.672], [7.912, 3.16, 10.609], [0.393, 5.993, 3.214], [7.13, 9.967, 0.352], [2.284, 2.322, 12.367], [1.221, 6.544, 8.848], [0.686, 7.414, 6.546], [10.589, 4.08, 1.615], [0.774, 1.921, 6.836], [5.048, 4.295, 9.666], [12.57, 11.556, 11.584], [3.249, 11.032, 9.512], [9.262, 5.943, 4.532], [2.765, 1.489, 10.033], [0.048, 10.142, 0.211], [12.851, 4.728, 11.458], [10.994, 0.943, 3.027], [5.954, 1.975, 9.751], [5.486, 0.142, 11.415], [9.403, 1.866, 1.326], [4.212, 0.518, 7.243], [13.204, 7.1, 12.204], [11.439, 3.257, 3.857], [0.239, 8.433, 10.127], [6.272, 4.238, 7.48], [11.206, 12.994, 13.064], [10.395, 5.014, 11.833], [12.868, 0.616, 1.35], [4.612, 9.678, 2.74], [6.373, 8.118, 1.864]], "Ge": [[2.843, 4.898, 1.396], [10.167, 11.143, 8.781], [7.215, 12.034, 6.371], [10.935, 9.256, 6.413], [7.127, 5.878, 12.482], [9.081, 1.025, 10.666], [4.456, 9.428, 6.958]], "Se": [[11.248, 1.529, 11.517], [7.651, 7.329, 10.57], [2.277, 7.086, 2.136], [4.736, 4.076, 2.565], [12.686, 4.981, 9.081], [6.907, 6.375, 4.82], [9.49, 3.622, 5.218], [4.397, 1.269, 0.124], [9.295, 0.074, 8.467], [9.296, 10.367, 1.325], [11.133, 9.588, 4.093], [7.295, 1.897, 2.47], [11.612, 7.008, 6.765], [5.452, 10.224, 8.968], [5.18, 7.178, 0.009], [4.198, 7.08, 7.067], [8.806, 5.552, 2.172], [0.731, 0.757, 8.983], [2.314, 10.556, 7.199], [10.434, 10.506, 11.072], [6.055, 0.905, 5.783], [0.881, 0.129, 5.221], [0.26, 11.72, 2.076], [2.359, 10.283, 12.829], [12.228, 10.847, 7.633], [3.033, 4.6, 12.302], [0.875, 3.849, 2.177], [8.488, 3.835, 8.374], [5.67, 10.123, 5.026], [1.287, 5.393, 5.393], [8.7, 12.252, 4.417], [5.712, 11.475, 1.6], [7.728, 13.064, 12.215], [8.843, 9.526, 7.555]]}}, "structure_relaxed_by_dft": {"cubic_cell_side_angstrom": 13.286, "positions_angstrom": {"As": [[2.964, 3.664, 8.835], [11.073, 7.511, 12.689], [8.456, 10.612, 3.562], [9.971, 7.033, 10.543], [5.445, 2.465, 0.457], [2.976, 12.205, 5.786], [2.866, 9.054, 11.001], [6.524, 6.624, 6.831], [3.042, 2.638, 6.586], [8.154, 3.0, 10.299], [0.495, 5.973, 3.283], [6.702, 10.614, 0.637], [1.995, 2.364, 12.383], [1.255, 6.606, 8.81], [0.401, 7.414, 6.56], [10.419, 3.858, 1.516], [0.72, 1.889, 6.876], [5.298, 3.961, 9.506], [12.963, 11.692, 11.471], [2.944, 11.322, 9.975], [8.677, 5.527, 4.325], [2.84, 1.56, 10.09], [0.122, 10.163, 0.099], [12.904, 4.794, 11.45], [10.5, 0.823, 2.433], [6.36, 1.72, 9.192], [5.941, 0.311, 11.199], [9.083, 1.925, 0.611], [4.213, 0.547, 7.153], [0.209, 7.055, 12.29], [10.801, 2.927, 3.788], [0.496, 8.485, 10.303], [6.431, 4.182, 7.298], [11.416, 13.054, 12.814], [10.494, 5.179, 12.034], [12.8, 0.63, 1.35], [4.742, 9.684, 3.409], [6.582, 8.571, 2.067]], "Ge": [[2.979, 4.731, 1.564], [10.638, 11.271, 8.429], [7.122, 12.298, 6.462], [10.621, 9.062, 6.25], [7.155, 5.614, 13.093], [9.52, 0.999, 10.141], [4.986, 9.352, 7.703]], "Se": [[11.424, 1.686, 11.419], [7.886, 7.496, 11.711], [2.573, 6.899, 2.366], [4.913, 3.693, 2.446], [12.623, 5.222, 9.122], [6.36, 6.101, 4.469], [8.523, 3.13, 4.532], [3.46, 0.989, 0.451], [10.25, 0.292, 7.983], [8.995, 11.112, 1.268], [10.248, 9.031, 3.934], [7.058, 1.241, 1.787], [11.356, 6.832, 6.537], [5.362, 11.49, 10.088], [5.342, 7.179, 0.555], [4.203, 7.099, 7.027], [9.065, 5.838, 1.907], [0.792, 0.799, 9.049], [2.624, 10.468, 7.64], [10.888, 10.682, 10.713], [5.757, 0.756, 5.356], [0.931, 0.027, 5.362], [13.065, 11.567, 2.023], [2.541, 10.282, 13.06], [12.335, 10.567, 6.952], [3.116, 4.517, 12.452], [0.923, 3.782, 2.368], [8.669, 4.215, 8.29], [6.027, 10.017, 5.523], [1.106, 5.359, 5.539], [9.018, 12.527, 4.853], [5.388, 11.734, 2.345], [8.191, 12.599, 11.198], [8.918, 9.742, 7.778]]}}, "run_times": ["a learned potential's quench at 0.5 K/ps in LAMMPS, 4 melts to a run, 4 runs (400 atoms): 7,047 to 7,108 s each on 4 vCPUs (AMD EPYC).", "a learned potential's quench of 6 small cells in LAMMPS (79 atoms): 321 s on 4 vCPUs (AMD EPYC).", "r²SCAN-D3 relaxation, 6 runs (79 atoms): 188 to 416 s each on 16 vCPUs (AMD EPYC, Intel Xeon).", "r²SCAN-D3 single point, 6 runs (79 atoms): 10 to 18 s each on 16 vCPUs (AMD EPYC, Intel Xeon).", "HSE06 single point, 6 runs (79 atoms): 25 to 93 s each on 16 vCPUs (AMD EPYC)."]}